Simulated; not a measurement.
{"formula": "LiGdSi2", "space_group": "Pnma", "property": "plasma frequency and Fermi velocity", "method": {"name": "r²SCAN", "program": "The DFT code and BoltzTraP2 26.3.1", "known_error": "In our tests on 28 metals, its plasma frequencies missed the measured ones by 13% in the median and were mostly too high, most of all in the magnets Fe and FeSn, at 1.7 and 2.6 times the measured."}, "notes": ["BoltzTraP2 interpolated the bands from 132 irreducible k-points. The sums over the Fermi surface are at 300 K, without spin–orbit coupling. The plasma frequency is Drude's, unscreened. All electrons are taken to have one mean free path λ, which isn't calculated. Correlations that make electrons heavier are left out.", "These are the figures of the magnetic order that is given, and can change much with that order.", "The remaining notes are on the crystal's structure and ground state.", "r²SCAN can choose the wrong magnetic order in a metal."], "caution": "The crystal's structure or ground state is in some doubt; see the notes after the results.", "structure": {"cell": {"a": 7.708, "b": 3.794, "c": 10.316}, "sites": [["Li", "4c", 0.0086, 0.25, 0.1079], ["Gd", "4c", 0.3626, 0.25, 0.8639], ["Si", "4c", 0.2658, 0.25, 0.5687], ["Si", "4c", 0.3417, 0.25, 0.179]], "relaxed_in": "r²SCAN", "starting_structure": "a guess, made by putting other elements into another crystal's structure, and relaxing or resizing it with learned potentials"}, "values": {"plasma_frequency_eV": 2.48, "rms_fermi_velocity_1e5_m_per_s": 3.88, "resistivity_times_mean_free_path_1e-16_ohm_m2": 34.1, "lowest_plasma_frequency_eV": 1.59, "highest_plasma_frequency_eV": 3.55, "resistivity_times_mean_free_path_along_best_axis_1e-16_ohm_m2": 17.8, "resistivity_times_mean_free_path_along_worst_axis_1e-16_ohm_m2": 71.2, "spin_polarisation_of_current_percent": 32}, "ground_state": {"method": "r²SCAN", "program": "dft", "energy_above_hull_meV_per_atom": 0, "magnetic_order": "ferromagnetic", "kind_of_order_is_decided_in_this_method": false}, "notes_on_the_results": {"notes": ["The plasma frequency is 3.55 eV along b, 1.84 along a and 1.59 along c, with a root mean square of 2.48.", "The resistivity times λ is 17.8 × 10⁻¹⁶ Ω m² along b, 56.2 along a and 71.2 along c, with a harmonic mean of 34.1.", "The mean plasma frequency is 2.01 eV for the majority spin and 1.45 eV for the minority spin, which add in squares. In these sums the two spins have 0.17 and 0.13 states per eV and atom, with root-mean-square velocities of 4.16 and 3.48 × 10⁵ m/s. With one relaxation time, the current's spin polarisation is 32%, in favour of the majority spin.", "The remaining notes are on the crystal's structure and ground state.", "The magnetic order is undecided, since the lowest states are too close to rank with confidence."]}, "run_times": {"this_property": ["r²SCAN single point with band energies, 3 runs (16 atoms, 336 k-points, spin-polarised): from 37 s (bands at 60 k-points) to 85 s (bands at 320 k-points) on 16 vCPUs (Intel Xeon), summing to 2.6 min.", "BoltzTraP2, band interpolation and Boltzmann transport, 2 runs (16 atoms, 12 bands): 2 s (132 irreducible k-points) and 3 s (60 irreducible k-points) on 4 vCPUs (AMD EPYC).", "Together these used 43 vCPU-minutes."]}}